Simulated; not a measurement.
{"formula": "Hf3Ni8Ga", "space_group": "R3m", "property": "plasma frequency and Fermi velocity", "method": {"name": "r²SCAN", "program": "The DFT code and BoltzTraP2 26.3.1", "known_error": "In our tests on 28 metals, its plasma frequencies missed the measured ones by 13% in the median and were mostly too high, most of all in the magnets Fe and FeSn, at 1.7 and 2.6 times the measured."}, "notes": ["BoltzTraP2 interpolated the bands from 396 irreducible k-points. The sums over the Fermi surface are at 300 K, without spin–orbit coupling. The plasma frequency is Drude's, unscreened. All electrons are taken to have one mean free path λ, which isn't calculated. Correlations that make electrons heavier are left out.", "These are the figures of the magnetic order that is given, and can change much with that order."], "caution": "The crystal's structure or ground state is in some doubt; see the notes after the results.", "values": {"plasma_frequency_eV": 2.59, "rms_fermi_velocity_1e5_m_per_s": 2.28, "resistivity_times_mean_free_path_1e-16_ohm_m2": 18.2, "lowest_plasma_frequency_eV": 2.53, "highest_plasma_frequency_eV": 2.72, "resistivity_times_mean_free_path_along_best_axis_1e-16_ohm_m2": 17.3, "resistivity_times_mean_free_path_along_worst_axis_1e-16_ohm_m2": 18.7, "spin_polarisation_of_current_percent": 4}, "structure": {"cell": {"a": 4.802, "c": 23.527}, "sites": [["Hf", "3a", 0, 0, 0], ["Hf", "3a", 0, 0, 0.1273], ["Hf", "3a", 0, 0, 0.5137], ["Ni", "3a", 0, 0, 0.3174], ["Ni", "3a", 0, 0, 0.8182], ["Ni", "9b", 0.1656, 0.8344, 0.4021], ["Ni", "9b", 0.1684, 0.8316, 0.9009], ["Ga", "3a", 0, 0, 0.6386]], "relaxed_in": "r²SCAN", "starting_structure": "a guess, made by putting other elements into a known structure and scaling its cell"}, "ground_state": {"method": "r²SCAN", "program": "dft", "energy_above_hull_meV_per_atom": 75, "magnetic_order": "ferromagnetic", "kind_of_order_is_decided_in_this_method": false}, "notes_on_the_results": {"notes": ["The plasma frequency is 2.53 eV in the ab plane and 2.72 along c, with a root mean square of 2.59.", "The resistivity times λ is 18.7 × 10⁻¹⁶ Ω m² in the ab plane and 17.3 along c, with a harmonic mean of 18.2.", "The mean plasma frequency is 1.87 eV for the majority spin and 1.80 eV for the minority spin, which add in squares. In these sums the two spins have 0.37 and 0.28 states per eV and atom, with root-mean-square velocities of 2.18 and 2.40 × 10⁵ m/s. With one relaxation time, the current's spin polarisation is 4%, in favour of the majority spin.", "The remaining notes are on the crystal's structure and ground state.", "The magnetic order is undecided, since the lowest states are too close to rank with confidence. DFT often gives a metal weak moments that the real one lacks, so this one's may not be real."]}, "run_times": {"this_property": ["r²SCAN single point with band energies, 5 runs (12 atoms, 500 k-points, spin-polarised): from 30 s (bands at 144 k-points) to 2.7 min (bands at 320 k-points) on 16 vCPUs, summing to 9.3 min.", "BoltzTraP2, band interpolation and Boltzmann transport, 3 runs (12 atoms, 20 bands): from 5 s (58 irreducible k-points) to 7 s (396 irreducible k-points) on 4 vCPUs (Intel Xeon), summing to 17 s.", "Together these used 2.5 vCPU-hours."]}}